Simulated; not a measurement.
{"formula": "Ba7Ta3O15", "space_group": "P1", "property": "Bader charges", "method": {"name": "r²SCAN, with Bader's analysis of the density", "program": "our DFT code", "known_error": "In our tests on over 100 crystals, our DFT code's and VASP's mean charges of an element differed by 0.01 e in the median, and by about 0.3 e at most, in perchlorates, where our DFT code's match a calculation with all the electrons."}, "notes": ["Sites are numbered by element in the order of the structure's list, and are given only where an element's atoms differ by 0.05 e or more.", "A Bader charge is not an oxidation state: in a salt it's usually smaller, and in an alloy it also counts how the atoms share the space.", "Our own script averages the atoms' charges, and gives any maximum of the density on a bond between two like atoms of a non-metal or metalloid to those atoms.", "The values leave out spin–orbit coupling.", "The remaining notes are on the crystal's structure and ground state.", "Where the moments lie on non-metals, the gap in r²SCAN can be far narrower than a hybrid functional's.", "r²SCAN can choose the wrong magnetic order, or give one to a crystal that really has none."], "caution": "The crystal's structure or ground state is in some doubt; see the notes after the results.", "values": {"mean_charges_e": {"Ba": 1.58, "Ta": 2.91, "O": -1.32}, "charges_of_unlike_sites_e": {"Ba1": 1.58, "Ba2": 1.58, "Ba3": 1.58, "Ba4": 1.62, "Ba5": 1.56, "Ba6": 1.58, "Ba7": 1.57, "Ba8": 1.58, "Ba9": 1.59, "Ba10": 1.56, "Ba11": 1.62, "Ba12": 1.59, "Ba13": 1.58, "Ba14": 1.59, "O1": -1.38, "O2": -1.37, "O3": -1.12, "O4": -1.32, "O5": -1.37, "O6": -1.32, "O7": -1.37, "O8": -1.36, "O9": -1.31, "O10": -1.39, "O11": -1.33, "O12": -1.38, "O13": -1.38, "O14": -1.08, "O15": -1.4, "O16": -1.3, "O17": -1.37, "O18": -1.36, "O19": -1.29, "O20": -1.07, "O21": -1.36, "O22": -1.14, "O23": -1.38, "O24": -1.38, "O25": -1.38, "O26": -1.32, "O27": -1.38, "O28": -1.39, "O29": -1.31, "O30": -1.37}, "mean_basin_volumes_Å3": {"Ba": 23.5, "Ta": 9.4, "O": 14.9}}, "structure": {"cell": {"a": 9.007, "b": 10.622, "c": 10.641, "alpha": 79.57, "beta": 64.62, "gamma": 64.59}, "sites": [["Ba", "1a", 0, 0, 0], ["Ba", "1a", -0.0202, 0.9268, 0.6556], ["Ba", "1a", 0.0643, 0.1371, 0.2728], ["Ba", "1a", 0.1602, 0.332, 0.84], ["Ba", "1a", 0.1733, 0.4689, 0.1727], ["Ba", "1a", 0.2986, 0.5133, 0.4324], ["Ba", "1a", 0.3932, 0.7207, 0.0558], ["Ba", "1a", 0.4093, 0.9215, 0.6488], ["Ba", "1a", 0.5027, 0.1258, 0.2655], ["Ba", "1a", 0.6323, 0.1729, 0.5311], ["Ba", "1a", 0.6625, 0.3238, 0.856], ["Ba", "1a", 0.7265, 0.5164, 0.4435], ["Ba", "1a", 0.8129, 0.6518, 0.7078], ["Ba", "1a", 0.8212, 0.7292, 0.0651], ["Ta", "1a", 0.0886, 0.2238, 0.5696], ["Ta", "1a", 0.312, 0.6158, 0.7481], ["Ta", "1a", 0.4059, 0.8236, 0.3522], ["Ta", "1a", 0.4842, 0.0419, 0.958], ["Ta", "1a", 0.7188, 0.4259, 0.1355], ["Ta", "1a", 0.9345, 0.8238, 0.3555], ["O", "1a", 0.0444, 0.757, 0.1625], ["O", "1a", 0.0629, 0.0976, 0.7326], ["O", "1a", 0.1309, 0.5811, 0.708], ["O", "1a", 0.14, 0.826, 0.3619], ["O", "1a", 0.1539, 0.2983, 0.3801], ["O", "1a", 0.1444, 0.792, 0.8286], ["O", "1a", 0.2495, 0.0081, 0.4444], ["O", "1a", 0.3347, -0.025, 0.9274], ["O", "1a", 0.2962, 0.5026, 0.9052], ["O", "1a", 0.3294, 0.1886, 0.557], ["O", "1a", 0.3234, 0.1962, 0.0821], ["O", "1a", 0.3462, 0.7317, 0.5378], ["O", "1a", 0.4271, 0.9153, 0.166], ["O", "1a", 0.4283, 0.444, 0.6239], ["O", "1a", 0.4964, 0.4307, 0.1338], ["O", "1a", 0.5231, 0.1556, 0.8021], ["O", "1a", 0.5175, 0.6407, 0.2605], ["O", "1a", 0.5368, 0.6213, 0.7149], ["O", "1a", 0.6174, 0.8238, 0.3449], ["O", "1a", 0.7063, 0.8659, 0.8731], ["O", "1a", 0.6578, 0.3495, 0.3242], ["O", "1a", 0.6949, 0.0293, 0.9948], ["O", "1a", 0.7335, 0.5574, 0.9745], ["O", "1a", 0.7642, 0.8891, 0.547], ["O", "1a", 0.8335, 0.0135, 0.2883], ["O", "1a", 0.8809, 0.2655, 0.0267], ["O", "1a", 0.8954, 0.4684, 0.1641], ["O", "1a", 0.8858, 0.209, 0.5529], ["O", "1a", 0.9556, 0.3857, 0.6783], ["O", "1a", 0.9594, 0.6332, 0.4192]], "relaxed_in": "r²SCAN", "starting_structure": "a guess, made by putting other elements into another crystal's structure, and relaxing or resizing it with learned potentials"}, "ground_state": {"method": "r²SCAN", "program": "our DFT code", "energy_above_hull_meV_per_atom": 21, "magnetic_order": "ferromagnetic", "kind_of_order_is_decided_in_this_method": false}, "notes_on_the_results": {"notes": ["The remaining notes are on the crystal's structure and ground state.", "The crystal's relaxation moved far from the starting structure.", "The magnetic order is undecided, since the lowest states are too close to rank with confidence."]}, "run_times": {"this_property": ["Our DFT code, r²SCAN single point with Bader charges (50 atoms, 4×4×4 k-mesh, spin-polarised): 5.0 min on 16 vCPUs (AMD EPYC)."]}}